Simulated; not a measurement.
{"formula": "Y6NiIr", "space_group": "Pmc2_1", "property": "Bader charges", "method": {"name": "r²SCAN, with Bader's analysis of the density", "program": "our DFT code", "known_error": "In our tests on over 100 crystals, our DFT code's and VASP's mean charges of an element differed by 0.01 e in the median, and by about 0.3 e at most, in perchlorates, where our DFT code's match a calculation with all the electrons."}, "notes": ["Sites are numbered by element in the order of the structure's list, and are given only where an element's atoms differ by 0.05 e or more.", "A Bader charge is not an oxidation state: in a salt it's usually smaller, and in an alloy it also counts how the atoms share the space.", "Our own script averages the atoms' charges, and gives any maximum of the density on a bond between two like atoms of a non-metal or metalloid to those atoms.", "Electrons between the atoms, as in an electride, count as an atom's unless the density has a maximum there.", "The values leave out spin–orbit coupling."], "caution": "The crystal's structure or ground state is in some doubt; see the notes after the results.", "structure": {"cell": {"a": 9.606, "b": 6.392, "c": 7.037}, "sites": [["Y", "2a", 0, 0.1085, 0], ["Y", "2b", 0.5, 0.3879, 0.0741], ["Y", "4c", 0.1831, 0.4269, 0.3671], ["Y", "4c", 0.3158, 0.0688, 0.7109], ["Ni", "2a", 0, 0.3046, 0.6539], ["Ir", "2b", 0.5, 0.2021, 0.4213]], "relaxed_in": "r²SCAN", "starting_structure": "a guess, made by putting other elements into another crystal's structure, and relaxing or resizing it with learned potentials"}, "values": {"mean_charges_e": {"Y": 0.96, "Ni": -2.62, "Ir": -3.15}, "charges_of_unlike_sites_e": {"Y1": 0.99, "Y2": 1.17, "Y3": 0.86, "Y4": 0.94}, "mean_basin_volumes_Å3": {"Y": 23.6, "Ni": 34.3, "Ir": 40.2}}, "ground_state": {"method": "r²SCAN", "program": "our DFT code", "energy_above_hull_meV_per_atom": 8, "magnetic_order": "ferromagnetic"}, "notes_on_the_results": {"notes": ["The remaining notes are on the crystal's structure and ground state.", "DFT often gives a metal weak moments that the real one lacks, so this one's may not be real."]}, "run_times": {"this_property": ["Our DFT code, r²SCAN single point with Bader charges, 2 runs (16 atoms, 240 k-points, spin-polarised): 3.1 to 9.3 min each on 16 vCPUs (AMD EPYC)."]}}